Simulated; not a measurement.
{"series": "On oxides, a metal atom takes 2 Cl and then 1 TMEDA", "what_changes": "the surface", "about": "These values are gathered from the members' own records, and the series may have further members that aren't given here. A pair of members is compared in the methods that have both. The methods disagree on it if two put it in opposite orders, each by more than any stated margin, and it's otherwise too close to tell if one is within that margin. Signs are counted likewise. A percentage is null where the mean size is within the margin. Agreement between methods doesn't show that they're right.", "quantities": [{"quantity": "the energy to take up the last ligand, in eV", "methods_and_checks": ["A model of a step in thermal atomic layer etching. Materials and reagents are varied systematically, so this pair needn't be a known or workable etch. Each value is the energy of its equation's right side less the left, so a large positive one is a very unfavourable step. What isn't in square brackets is a gas. Each gas is the one written molecule, though some would condense or form dimers, as those of Al and Ga do strongly. Plane-wave PAW DFT, with no zero-point terms. Learned potentials proposed the structures, r²SCAN+rVV10 converged them, and any other method is a single point on those. RPBE has no dispersion term, so can put a state that dispersion binds, as it does a large adsorbed molecule, far too high. This sort of step hasn't been checked against measurements on surfaces. With two or more ligands on the atom, one search alone can miss a far lower form. "], "members": [{"member": "bare CaO(100)", "note": "[Ca with 2 Cl, 2 H] + TMEDA → [Ca with 2 Cl and 1 TMEDA, 2 H]. TMEDA is tetramethylethylenediamine. By a learned potential, the surface with 2 Cl and 1 TMEDA on its Ca atom and 2 H on its O atoms is metastable by about 0.7 eV.", "r²SCAN+rVV10": -0.92, "HSE06-D3(BJ)": -1.09, "rev-vdW-DF2": -0.77, "RPBE": 0.41, "ωB97M-V": -1.05}, {"member": "bare CuO(111)", "note": "[Cu with 2 Cl, 2 H] + TMEDA → [Cu with 2 Cl and 1 TMEDA, 2 H]. In r²SCAN+rVV10 another spin of the surface lies within 0.3 eV, which the other methods didn't calculate and may prefer. With 2 Cl and 1 TMEDA, the Cu atom has moved 2.3 Å from its site, and is already partly removed. TMEDA is tetramethylethylenediamine. By a learned potential, the surface with 2 Cl and 1 TMEDA on its Cu atom and 2 H on its O atoms is metastable by about 0.6 eV. RPBE and rev-vdW-DF2 are less sure here. Its own record lists a doubt.", "r²SCAN+rVV10": -1.26, "HSE06-D3(BJ)": -1.09, "rev-vdW-DF2": -1.12}, {"member": "bare MgO(100)", "note": "[Mg with 2 Cl, 2 H] + TMEDA → [Mg with 2 Cl and 1 TMEDA, 2 H]. TMEDA is tetramethylethylenediamine. By a learned potential, the surface with 2 Cl and 1 TMEDA on its Mg atom and 2 H on its O atoms is metastable by about 0.5 eV.", "r²SCAN+rVV10": -1.39, "HSE06-D3(BJ)": -1.54, "rev-vdW-DF2": -1.16, "RPBE": 0.36, "ωB97M-V": -1.51}, {"member": "bare NiO(100)", "note": "[Ni with 2 Cl, 2 H] + TMEDA → [Ni with 2 Cl and 1 TMEDA, 2 H]. TMEDA is tetramethylethylenediamine. HSE06-D3(BJ) is less sure here.", "r²SCAN+rVV10": -2.14, "HSE06-D3(BJ)": -1.88, "rev-vdW-DF2": -1.83, "RPBE": 0.28, "ωB97M-V": -2.14}, {"member": "bare wurtzite ZnO(10-10)", "note": "[Zn with 2 Cl, 2 H] + TMEDA → [Zn with 2 Cl and 1 TMEDA, 2 H]. With 2 Cl, a ligand is mainly bonded to a neighbouring Zn atom. With 2 Cl and 1 TMEDA, the Zn atom has moved 4.0 Å from its site, and is already partly removed. TMEDA is tetramethylethylenediamine. By a learned potential, the surface with 2 Cl and 1 TMEDA on its Zn atom and 2 H on its O atoms is metastable by about 0.8 eV.", "r²SCAN+rVV10": -2.15, "HSE06-D3(BJ)": -2.08, "rev-vdW-DF2": -1.91, "RPBE": -0.35, "ωB97M-V": -2.23}]}, {"quantity": "the energy for the atom to leave with its ligands, in eV", "methods_and_checks": ["A model of a step in thermal atomic layer etching. Materials and reagents are varied systematically, so this pair needn't be a known or workable etch. Each value is the energy of its equation's right side less the left, so a large positive one is a very unfavourable step. What isn't in square brackets is a gas. Each gas is the one written molecule, though some would condense or form dimers, as those of Al and Ga do strongly. Plane-wave PAW DFT, with no zero-point terms. Learned potentials proposed the structures, r²SCAN+rVV10 converged them, and any other method is a single point on those. RPBE has no dispersion term, so can put a state that dispersion binds, as it does a large adsorbed molecule, far too high. This sort of step hasn't been checked against measurements on surfaces. With two or more ligands on the atom, one search alone can miss a far lower form. "], "members": [{"member": "bare CaO(100)", "note": "[Ca with 2 Cl and 1 TMEDA, 2 H] → [vacancy, 2 H] + CaCl₂(TMEDA). By a learned potential, the surface with 2 Cl and 1 TMEDA on its Ca atom and 2 H on its O atoms is metastable by about 0.7 eV.", "r²SCAN+rVV10": 3.45, "HSE06-D3(BJ)": 4.03, "rev-vdW-DF2": 3.0, "RPBE": 1.13, "ωB97M-V": 3.54}, {"member": "bare CuO(111)", "note": "[Cu with 2 Cl and 1 TMEDA, 2 H] → [vacancy, 2 H] + CuCl₂(TMEDA). In r²SCAN+rVV10 another spin of the surface lies within 0.3 eV, which the other methods didn't calculate and may prefer. With 2 Cl and 1 TMEDA, the Cu atom has moved 2.3 Å from its site, and is already partly removed. By a learned potential, the surface with 2 Cl and 1 TMEDA on its Cu atom and 2 H on its O atoms is metastable by about 0.6 eV. RPBE and rev-vdW-DF2 are less sure here. Its own record lists a doubt.", "r²SCAN+rVV10": 2.92, "HSE06-D3(BJ)": 2.48, "rev-vdW-DF2": 2.53}, {"member": "bare MgO(100)", "note": "[Mg with 2 Cl and 1 TMEDA, 2 H] → [vacancy, 2 H] + MgCl₂(TMEDA). By a learned potential, the surface with 2 Cl and 1 TMEDA on its Mg atom and 2 H on its O atoms is metastable by about 0.5 eV.", "r²SCAN+rVV10": 2.42, "HSE06-D3(BJ)": 3.01, "rev-vdW-DF2": 2.0, "RPBE": 0.13, "ωB97M-V": 2.45}, {"member": "bare NiO(100)", "note": "[Ni with 2 Cl and 1 TMEDA, 2 H] → [vacancy, 2 H] + NiCl₂(TMEDA). HSE06-D3(BJ) is less sure here.", "r²SCAN+rVV10": 2.84, "HSE06-D3(BJ)": 2.77, "rev-vdW-DF2": 2.36, "RPBE": -0.21, "ωB97M-V": 2.73}, {"member": "bare wurtzite ZnO(10-10)", "note": "[Zn with 2 Cl and 1 TMEDA, 2 H] → [vacancy, 2 H] + ZnCl₂(TMEDA). With 2 Cl and 1 TMEDA, the Zn atom has moved 4.0 Å from its site, and is already partly removed. By a learned potential, the surface with 2 Cl and 1 TMEDA on its Zn atom and 2 H on its O atoms is metastable by about 0.8 eV.", "r²SCAN+rVV10": 3.29, "HSE06-D3(BJ)": 3.33, "rev-vdW-DF2": 2.77, "RPBE": 0.79, "ωB97M-V": 3.37}]}, {"quantity": "the energy of the whole removal from this site, in eV", "methods_and_checks": ["A model of a step in thermal atomic layer etching. Materials and reagents are varied systematically, so this pair needn't be a known or workable etch. Each value is the energy of its equation's right side less the left, so a large positive one is a very unfavourable step. What isn't in square brackets is a gas. Each gas is the one written molecule, though some would condense or form dimers, as those of Al and Ga do strongly. Plane-wave PAW DFT, with no zero-point terms. Learned potentials proposed the structures, r²SCAN+rVV10 converged them, and any other method is a single point on those. RPBE has no dispersion term, so can put a state that dispersion binds, as it does a large adsorbed molecule, far too high. This sort of step hasn't been checked against measurements on surfaces. With two or more ligands on the atom, one search alone can miss a far lower form. "], "members": [{"member": "bare CaO(100)", "note": "[surface] + 2 HCl + TMEDA → [vacancy, 2 H] + CaCl₂(TMEDA).", "r²SCAN+rVV10": -1.91, "HSE06-D3(BJ)": -1.74, "rev-vdW-DF2": -1.71, "RPBE": -1.76, "ωB97M-V": -1.87}, {"member": "bare CuO(111)", "note": "[surface] + 2 HCl + TMEDA → [vacancy, 2 H] + CuCl₂(TMEDA). RPBE and rev-vdW-DF2 are less sure here. Its own record lists a doubt.", "r²SCAN+rVV10": -2.36, "HSE06-D3(BJ)": -2.48, "rev-vdW-DF2": -1.8, "RPBE": -1.5}, {"member": "bare MgO(100)", "note": "[surface] + 2 HCl + TMEDA → [vacancy, 2 H] + MgCl₂(TMEDA).", "r²SCAN+rVV10": -1.34, "HSE06-D3(BJ)": -1.09, "rev-vdW-DF2": -1.14, "RPBE": -0.86, "ωB97M-V": -1.32}, {"member": "bare NiO(100)", "note": "[surface] + 2 HCl + TMEDA → [vacancy, 2 H] + NiCl₂(TMEDA). HSE06-D3(BJ) is less sure here.", "r²SCAN+rVV10": -1.81, "HSE06-D3(BJ)": -1.65, "rev-vdW-DF2": -1.79, "RPBE": -1.35, "ωB97M-V": -1.66}, {"member": "bare wurtzite ZnO(10-10)", "note": "[surface] + 2 HCl + TMEDA → [vacancy, 2 H] + ZnCl₂(TMEDA).", "r²SCAN+rVV10": -3.09, "HSE06-D3(BJ)": -3.02, "rev-vdW-DF2": -2.91, "RPBE": -2.63, "ωB97M-V": -3.17}], "agreement": {"margin": 0.03, "all methods but RPBE": {"on_each_member's_sign": {"agree": 5, "disagree": 0}, "on_each_pair's_order": {"agree": 8, "disagree": 1, "too_close_to_tell": 1}}, "all methods": {"on_each_member's_sign": {"agree": 5, "disagree": 0}, "on_each_pair's_order": {"agree": 7, "disagree": 2, "too_close_to_tell": 1}}, "HSE06-D3(BJ) against r²SCAN+rVV10": {"on_each_member's_sign": {"agree": 5, "disagree": 0}, "on_each_pair's_order": {"agree": 10, "disagree": 0}, "mean_difference": 0.106, "mean_absolute_difference_as_percent_of_the_mean_size": 7.3, "mean_absolute_difference_in_changes_between_members_as_percent_of_their_mean_size": 20.7}, "rev-vdW-DF2 against r²SCAN+rVV10": {"on_each_member's_sign": {"agree": 5, "disagree": 0}, "on_each_pair's_order": {"agree": 8, "disagree": 1, "too_close_to_tell": 1}, "mean_difference": 0.232, "mean_absolute_difference_as_percent_of_the_mean_size": 11.0, "mean_absolute_difference_in_changes_between_members_as_percent_of_their_mean_size": 27.2}, "ωB97M-V against r²SCAN+rVV10": {"on_each_member's_sign": {"agree": 4, "disagree": 0}, "on_each_pair's_order": {"agree": 6, "disagree": 0}, "mean_difference": 0.0325, "mean_absolute_difference_as_percent_of_the_mean_size": 3.6, "mean_absolute_difference_in_changes_between_members_as_percent_of_their_mean_size": 13.3}, "RPBE against r²SCAN+rVV10": {"on_each_member's_sign": {"agree": 5, "disagree": 0}, "on_each_pair's_order": {"agree": 9, "disagree": 1}, "mean_difference": 0.482, "mean_absolute_difference_as_percent_of_the_mean_size": 22.9, "mean_absolute_difference_in_changes_between_members_as_percent_of_their_mean_size": 35.6}}}, {"quantity": "the energy of the whole removal from the bulk crystal, in eV", "methods_and_checks": ["A model of a step in thermal atomic layer etching. Materials and reagents are varied systematically, so this pair needn't be a known or workable etch. Each value is the energy of its equation's right side less the left, so a large positive one is a very unfavourable step. What isn't in square brackets is a gas. Each gas is the one written molecule, though some would condense or form dimers, as those of Al and Ga do strongly. Plane-wave PAW DFT, with no zero-point terms. Learned potentials proposed the structures, r²SCAN+rVV10 converged them, and any other method is a single point on those. RPBE has no dispersion term, so can put a state that dispersion binds, as it does a large adsorbed molecule, far too high. This sort of step hasn't been checked against measurements on surfaces. With two or more ligands on the atom, one search alone can miss a far lower form. "], "members": [{"member": "bare CaO(100)", "note": "[Ca's share of the crystal] + 2 HCl + TMEDA → CaCl₂(TMEDA) + H₂O. It doesn't depend on the face.", "r²SCAN+rVV10": -1.11, "HSE06-D3(BJ)": -1.02, "rev-vdW-DF2": -1.03, "RPBE": -1.38, "ωB97M-V": -1.16}, {"member": "bare CuO(111)", "note": "[Cu's share of the crystal] + 2 HCl + TMEDA → CuCl₂(TMEDA) + H₂O. It doesn't depend on the face. Its own record lists a doubt.", "r²SCAN+rVV10": -1.37, "HSE06-D3(BJ)": -1.39, "rev-vdW-DF2": -1.36, "RPBE": -1.44}, {"member": "bare MgO(100)", "note": "[Mg's share of the crystal] + 2 HCl + TMEDA → MgCl₂(TMEDA) + H₂O. It doesn't depend on the face.", "r²SCAN+rVV10": -0.89, "HSE06-D3(BJ)": -0.73, "rev-vdW-DF2": -0.88, "RPBE": -1.08, "ωB97M-V": -0.93}, {"member": "bare NiO(100)", "note": "[Ni's share of the crystal] + 2 HCl + TMEDA → NiCl₂(TMEDA) + H₂O. It doesn't depend on the face.", "r²SCAN+rVV10": -1.39, "HSE06-D3(BJ)": -1.44, "rev-vdW-DF2": -1.46, "RPBE": -1.66, "ωB97M-V": -1.41}, {"member": "bare wurtzite ZnO(10-10)", "note": "[Zn's share of the crystal] + 2 HCl + TMEDA → ZnCl₂(TMEDA) + H₂O. It doesn't depend on the face.", "r²SCAN+rVV10": -1.85, "HSE06-D3(BJ)": -1.86, "rev-vdW-DF2": -1.81, "RPBE": -1.87, "ωB97M-V": -1.91}], "agreement": {"margin": 0.03, "all methods but RPBE": {"on_each_member's_sign": {"agree": 5, "disagree": 0}, "on_each_pair's_order": {"agree": 9, "disagree": 0, "too_close_to_tell": 1}}, "all methods": {"on_each_member's_sign": {"agree": 5, "disagree": 0}, "on_each_pair's_order": {"agree": 9, "disagree": 0, "too_close_to_tell": 1}}, "HSE06-D3(BJ) against r²SCAN+rVV10": {"on_each_member's_sign": {"agree": 5, "disagree": 0}, "on_each_pair's_order": {"agree": 9, "disagree": 0, "too_close_to_tell": 1}, "mean_difference": 0.034, "mean_absolute_difference_as_percent_of_the_mean_size": 5.0, "mean_absolute_difference_in_changes_between_members_as_percent_of_their_mean_size": 24.1}, "rev-vdW-DF2 against r²SCAN+rVV10": {"on_each_member's_sign": {"agree": 5, "disagree": 0}, "on_each_pair's_order": {"agree": 9, "disagree": 0, "too_close_to_tell": 1}, "mean_difference": 0.014, "mean_absolute_difference_as_percent_of_the_mean_size": 3.2, "mean_absolute_difference_in_changes_between_members_as_percent_of_their_mean_size": 15.0}, "ωB97M-V against r²SCAN+rVV10": {"on_each_member's_sign": {"agree": 4, "disagree": 0}, "on_each_pair's_order": {"agree": 6, "disagree": 0}, "mean_difference": -0.0425, "mean_absolute_difference_as_percent_of_the_mean_size": 3.2, "mean_absolute_difference_in_changes_between_members_as_percent_of_their_mean_size": 4.1}, "RPBE against r²SCAN+rVV10": {"on_each_member's_sign": {"agree": 5, "disagree": 0}, "on_each_pair's_order": {"agree": 9, "disagree": 0, "too_close_to_tell": 1}, "mean_difference": -0.164, "mean_absolute_difference_as_percent_of_the_mean_size": 12.4, "mean_absolute_difference_in_changes_between_members_as_percent_of_their_mean_size": 31.8}}}]}